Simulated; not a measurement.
{"property": "ideal compressive strength", "host": "NbN", "host_structure": "rock-salt", "load": "compression along [1 0 0]", "series": ["Ideal strengths of rock-salt NbN", "The ideal strength of rock-salt crystals in compression along [1 0 0]"], "definition": "The crystal is shortened along [1 0 0], which is z, with its atoms and the other five stresses relaxed. The stress and strain along z count as positive in compression. The x axis is along [0 1 0]. The ideal strength is the first peak of the true stress against the engineering strain, along a path that keeps the cell's periodicity and the symmetry that the load leaves. It is an upper bound for a crystal with no defects, and real ones usually fail far below it.", "method": "r²SCAN, PBEsol and RPBE each relaxed the crystal and followed its own path, in VASP 6.6.1 (a patched build), in a cell of 2 atoms with 6,859 k-points and Methfessel–Paxton smearing of 0.2 eV. All values are from plane waves to 600 eV and the PAW datasets Nb_sv_GW and N_GW_new. Stresses were corrected for the basis's Pulay stress. An optimiser of ours relaxed whatever the load's symmetry leaves free, until what was left should change the stress by about 1% or 0.02 GPa, though a point, even the peak, can be some 6% high where the crystal is about to give way. The highest point was then nudged, within that symmetry, and relaxed again more tightly. A fall of under 2% or 0.12 GPa isn't counted as a peak. The peak is the highest calculated point, so its strain can be off by half a step, and its stress can be about 2% low. The runs had no spin, and at the highest stress a start from parallel moments found no lower state. There is no spin–orbit coupling, zero-point motion or temperature.", "known_errors": "Values of this sort haven't been checked against measurements. In a sample of cases, a finer k-mesh with less smearing moved most peaks by under 1%, but several metals' by up to 7%. Where a curve pauses, the mesh can also decide whether that pause counts as the first peak, and so change the value severalfold. Single points in a second code, our DFT code, on the same structures gave most peak stresses within 2%, and all over 1 GPa within 6%. A metal's first slope is less certain than its peak. ", "doubts": ["Some of these results are doubtful; see the notes after them."], "peak_stress_GPa": {"r2SCAN": 431.2, "PBEsol": null, "RPBE": 381.6}, "agreement": "The methods span 49.6 GPa, or 12% of their mean size.", "strain_at_the_peak_percent": {"r2SCAN": 23.5, "PBEsol": null, "RPBE": 25.5}, "how_the_path_ends": {"r2SCAN": "The stress passes through a smooth peak.", "PBEsol": "The stress hadn't clearly fallen at a strain of 30.0%, where the path was ended. Its highest was 464.5 GPa.", "RPBE": "The stress drops by a few per cent between the peak and a strain of 26.0%, and then begins to rise again."}, "earlier_instability": "Whether a distortion that the path forbids sets in earlier wasn't tested.", "peak_stress_over_modulus_under_this_load_r2SCAN": 0.665, "unstrained_crystal": {"space_group": "Fm-3m (225)", "conventional_cell_to_which_the_indices_refer": {"r2SCAN": {"a_ang": 4.411}, "PBEsol": {"a_ang": 4.381}, "RPBE": {"a_ang": 4.442}}, "modulus_under_this_load_from_the_elastic_constants_r2SCAN_GPa": 649, "the_same_from_a_parabola_through_the_path's_first_three_points_r2SCAN_GPa": 660, "structure_r2SCAN": {"cell_ang": [[2.206, 2.206, 0.0], [0.0, 2.206, 2.206], [2.206, 0.0, 2.206]], "atoms_ang": ["Nb 0.000 0.000 0.000", "N 2.206 2.206 2.206"]}}, "path_r2SCAN": {"columns": ["strain_percent", "stress_GPa", "energy_meV_per_atom", "volume_change_percent", "strain_along_x_percent", "strain_along_y_percent", "the_Nb–N_bond_that_stretches_most_ang"], "rows": ["0.0 | 0.0 | 0.0 | 0.0 | 0.0 | 0.0 | 2.206", "0.8 | 5.45 | 1.5 | -0.5 | 0.1 | 0.1 | 2.209", "2.0 | 14.3 | 9.4 | -1.3 | 0.4 | 0.4 | 2.214", "4.0 | 31.1 | 39.6 | -2.4 | 0.8 | 0.8 | 2.224", "6.0 | 53.4 | 97.0 | -3.7 | 1.2 | 1.2 | 2.233", "8.0 | 78.8 | 187.8 | -4.7 | 1.8 | 1.8 | 2.245", "10.0 | 110.8 | 319.4 | -5.7 | 2.4 | 2.4 | 2.258", "12.0 | 145.6 | 500.3 | -6.4 | 3.1 | 3.1 | 2.275", "14.0 | 188.1 | 738.9 | -6.9 | 4.0 | 4.0 | 2.295", "16.0 | 238.1 | 1049.5 | -7.6 | 4.9 | 4.9 | 2.313", "18.0 | 289.7 | 1440.3 | -7.2 | 6.4 | 6.4 | 2.346", "20.0 | 347.0 | 1931.2 | -6.5 | 8.1 | 8.1 | 2.384", "22.0 | 406.3 | 2529.9 | -5.7 | 9.9 | 9.9 | 2.425", "23.0 | 426.0 | 2872.7 | -4.4 | 11.4 | 11.4 | 2.457", "23.5 | 431.2 | 3052.8 | -3.7 | 12.2 | 12.2 | 2.474", "24.0 | 425.6 | 3236.6 | -2.0 | 13.5 | 13.5 | 2.504", "24.9 | 422.8 | 3565.8 | 0.4 | 15.6 | 15.6 | 2.549", "26.0 | 424.4 | 3997.9 | 3.0 | 18.0 | 18.0 | 2.602", "26.5 | 417.1 | 4197.8 | 6.0 | 20.1 | 20.1 | 2.648", "27.0 | 408.0 | 4403.3 | 9.1 | 22.2 | 22.2 | 2.696", "28.0 | 421.3 | 4823.4 | 10.4 | 23.8 | 23.8 | 2.731"]}, "path_PBEsol_strain_percent_and_stress_GPa": "0.0 -0.02; 0.8 5.82; 2.0 15.3; 4.0 33.4; 6.0 57.1; 8.0 84.2; 10.0 118.1; 12.0 155.5; 14.0 198.2; 16.0 251.7; 18.0 307.7; 20.0 364.6; 22.0 422.9; 24.0 454.5; 26.0 464.3; 28.0 463.4; 30.0 464.5", "path_RPBE_strain_percent_and_stress_GPa": "0.0 0.0; 0.8 4.9; 2.0 12.9; 4.0 28.3; 6.0 48.4; 8.0 71.3; 10.0 100.2; 12.0 131.3; 14.0 169.7; 16.0 212.2; 18.0 257.4; 20.0 313.4; 22.0 365.0; 23.0 374.5; 23.5 378.0; 24.0 375.0; 25.0 373.5; 25.5 381.6; 26.0 371.7", "at_the_highest_stress_r2SCAN": {"space_group": "I4/mmm (139)", "stresses_xx_yy_zz_yz_xz_xy_GPa_tension_positive": [0.52, 0.52, -431.2, 0.0, 0.0, 0.0], "bonds_in_the_cell_with_their_lengths_unstrained_and_here_ang": ["4 Nb–N: 2.21 to 2.47", "2 Nb–N: 2.21 to 1.69"], "structure": {"cell_ang": [[2.474, 2.474, 0.0], [0.0, 2.474, 1.687], [2.474, 0.0, 1.687]], "atoms_ang": ["Nb 0.000 0.000 0.000", "N 2.474 2.474 1.687"]}}, "notes_on_the_results": {"doubts": ["In r²SCAN this structure is unstable, or nearly so, even with no load: its lowest phonon is 10.63i THz at q = (1, 0, 0), and its stiffness's least eigenvalue 65 GPa. So the values are those of a crystal that may distort only as far as its cell and symmetry allow."]}, "run_times": ["r²SCAN relaxation of the crystal, in VASP (2 atoms): 236 s on 16 vCPUs (AMD EPYC).", "r²SCAN relaxations along the path, in VASP (2 atoms): 1,009 s on 16 vCPUs (Intel Xeon).", "r²SCAN single point at the peak, and a trial of moments, in VASP (2 atoms): 101 s on 16 vCPUs (AMD EPYC).", "r²SCAN phonons and stiffness of the unstrained crystal, in VASP (32 atoms): 1,717 s on 32 vCPUs (AMD EPYC).", "PBEsol relaxation of the crystal, in VASP (2 atoms): 28 s on 16 vCPUs (Intel Xeon).", "PBEsol relaxations along the path, in VASP (2 atoms): 240 s on 16 vCPUs (Intel Xeon).", "RPBE relaxation of the crystal, in VASP (2 atoms): 28 s on 16 vCPUs (AMD EPYC).", "RPBE relaxations along the path, in VASP (2 atoms): 1,027 s on 16 vCPUs (AMD EPYC)."]}